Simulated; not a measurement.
{"reaction": "TiF4 + H → TiF3 + HF", "what": "Abstraction in the gas: H takes F from Ti.", "about": "One reaction of two uncharged molecules in the gas. The first is a precursor for atomic layer or chemical vapour deposition, a fragment of one or the product of its earlier exchanges, and the other a co-reactant, etchant, by-product or radical that it may meet. Such reactions run where doses overlap, and are only analogues of those on a surface. The reaction was listed by rule, so the same pair may react faster in another way, and its molecules may never have been made. Each is taken as a monomer, though some, such as BH3 and many of Al's, dimerise. Formulas show which atoms are joined, and no multiple bonds.", "method": {"program": "PySCF 2.15.1, in Gaussian basis sets with density fitting. Elements beyond Kr have scalar-relativistic core potentials, and lighter ones no relativity.", "search": "The learned potential OrbMol-v2 searched each molecule's shapes, conformers and spins. It sought the path from random guesses with the bonds half made, and by drawing the free molecules together, and followed each saddle down on both sides. Isomers of one complex are taken to interconvert freely.", "structures": "The lowest few forms of each molecule and the lowest path's saddles were relaxed in ωB97X-D3(BJ), in def2-TZVP with def2-SVP on C and H. So were that path's intermediates, and the reactants' complex and the deepest one where the potential binds them by over 34 kJ/mol, in one whole spin. That functional also gave the harmonic vibrations (by finite differences), the dipoles, the Mayer bond orders and the Hirshfeld charges, whose free atoms are spherical, spin-restricted Hartree–Fock ones.", "energies": "Single points on those structures in def2-TZVPD, with no counterpoise correction. ωB97M-V is the main method, and each molecule has the spin that is lowest in it. Open shells are unrestricted, and so is a singlet saddle, pair's complex or molecule with a partly filled d shell, where ωB97X-D3(BJ) finds that lower. Those states were tested for stability only in that functional, from which the others start. The d⁰ molecules of Cr, Ru and Os were tested too, unless a doubt says otherwise, but are taken as open shells only where all four functionals prefer that by 8 kJ/mol or more, since exact exchange favours it. Other singlet molecules are restricted and untested. r²SCAN has no exact exchange, and usually puts barriers too low. Spin–orbit coupling is left out, but for the levels of free O, OH and halogen atoms, which are from separate first-order PBE0 runs in our DFT code.", "CCSD(T)": "On restricted Hartree–Fock orbitals with a frozen core, in def2-TZVPP, plus MP2's change on going to def2-QZVPP. It isn't extrapolated to a complete basis. Transition metals' outer s and p shells, and the d shells of Ga to Br and In to I, are correlated in these valence bases with no counterpoise correction, which overbinds their saddles and complexes (by up to 26 kJ/mol, or 39%, in a few tests in MP2).", "thermal_terms": "Ideal gases at 1 bar, of rigid rotors with unscaled harmonic vibrations, each in one conformer. The entropy of modes under about 100 cm⁻¹ is damped by Grimme's formula. All the methods share these terms.", "rates": "Transition-state theory from the free reactants over each saddle, with Eckart's tunnelling. That is in series with their meeting, as hard spheres 5 Å across, and with the products' parting, by detailed balance with such a meeting (or for a single product, with its falling apart at kT/h). They're forward rates, in the limit of high pressure, with any complex in a steady state. An error of 10 kJ/mol changes one eightfold at 300 °C. The shared entropies' error can be tenfold too, and isn't in the spread."}, "known_errors": ["Against measurements on small molecules, ωB97M-V missed three of our five marks. Its reaction enthalpies are off by 7 kJ/mol on average (8%) in 27 cases with no transition metal, which passed, and by 20 (24%) in 14 with one, which missed. Its 16 rates of abstraction are off threefold on average, which passed. Its 12 other rates are off twentyfold, and their changes between like cases by 106%, which missed. The worst are its only two of transition metals: Ti(NMe2)4 with NH3 is ten million times too slow, for no known reason, and Fe(CO)4 with H2, which changes spin, 20,000 times too fast. Its 20 activation energies are off by 7 kJ/mol (42%), which missed. In that order CCSD(T), which lacks that Ti case, is off by 6%, 16%, elevenfold, eightfold and 21%. Four more cases have no calculated rate. Nearly all the rates are of silanes and germanes, and none is of Mo, W, Ru, Rh or Ir, nor of an exchange between centres, a silylation, an addition to an oxo or a transfer of O.", "In 47 random cases with a rate, most of them small, a separate search from other random starts gave one over ten times higher in 1 (2%), by 300,000 times, and over ten times lower in 2.", "DFT refines only the potential's lowest saddle for a stage, unless that fails. "], "molecules": {"TiF4": {"spin": "singlet", "reacting_bonds": ["Ti–F 1.74 Å, order 0.98"], "dipole_D": 0.0, "symmetry_number": 12}, "H": {"spin": "doublet", "dipole_D": 0.0, "symmetry_number": 1}, "TiF3": {"spin": "doublet", "dipole_D": 0.01, "symmetry_number": 6}, "HF": {"spin": "singlet", "reacting_bonds": ["H–F 0.93 Å, order 0.97"], "dipole_D": 1.9, "symmetry_number": 1}}, "reaction_enthalpy_at_298_K_kJ_mol": {"ωB97M-V": -26.5, "PW6B95-D3(BJ)": -21.9, "PBE0-D3(BJ)": -11.5, "r²SCAN-D4": 25.4, "CCSD(T)": -21.5, "range": "51.9 kJ/mol, 243% of their mean size", "signs": "differ"}, "of_which_zero_point_kJ_mol": 15.2, "reaction_entropy_at_298_K_J_mol_K": 54.0, "ωB97M-V_reaction_free_energy_at_1_bar_kJ_mol": {"100 °C": -46.4, "200 °C": -51.3, "300 °C": -55.9, "400 °C": -60.3}, "paths": [{"whole_spin": "doublet", "tries": 264, "path": "The lowest found. A lower one may exist.", "stages": [{"saddle_between": "the reactants' complex and the products' complex, by descents in DFT", "imaginary_mode_cm-1": "937i", "enthalpy_over_the_free_reactants_at_298_K_kJ_mol": {"ωB97M-V": 78.5, "PW6B95-D3(BJ)": 73.8, "PBE0-D3(BJ)": 72.6, "r²SCAN-D4": 59.9, "CCSD(T)": 87.3, "range": "27.4 kJ/mol, 37% of their mean size", "signs": "agree"}, "of_which_zero_point_kJ_mol": 8.1, "entropy_at_298_K_J_mol_K": -76.7, "parting": ["Ti–F 1.93 Å, order 0.57"], "forming": ["H–F 1.36 Å, order 0.30"], "other_bonds_between_the_two": ["Ti–H 1.85 Å, order 0.53"], "charge_on_the_first_reactants_atoms_e": -0.11, "spin_on_them": 0.67, "structure_Å": "Ti 0.00 0.00 0.00; F 0.65 0.23 1.80; F -1.48 0.53 -0.80; F -0.03 -1.74 -0.07; F 1.30 0.76 -0.88; H -0.56 0.80 1.58"}], "lowest_complexes_found": [{"what": "the products' complex", "enthalpy_over_the_free_reactants_at_298_K_kJ_mol": {"ωB97M-V": -75.2, "PW6B95-D3(BJ)": -67.3, "PBE0-D3(BJ)": -57.8, "r²SCAN-D4": -21.7, "range": "53.5 kJ/mol, 96% of their mean size", "signs": "agree"}, "entropy_at_298_K_J_mol_K": -68.8, "parting": ["Ti–F 2.10 Å, order 0.37"], "forming": ["H–F 1.03 Å, order 0.68"], "other_bonds_between_the_two": ["F–H 1.37 Å, order 0.25"], "charge_on_the_first_reactants_atoms_e": -0.18, "spin_on_them": 0.99}, {"what": "the reactants' complex", "enthalpy_over_the_free_reactants_at_298_K_kJ_mol": {"ωB97M-V": 1.5, "PW6B95-D3(BJ)": -0.7, "PBE0-D3(BJ)": -0.7, "r²SCAN-D4": -1.4, "range": "2.9 kJ/mol, of values near zero", "signs": "too near zero to tell"}, "entropy_at_298_K_J_mol_K": -55.2, "parting": ["Ti–F 1.74 Å, order 0.98"], "forming": ["H–F 3.32 Å, order 0.00"], "charge_on_the_first_reactants_atoms_e": -0.04, "spin_on_them": 0.05}]}], "rates": {"°C": [100, 200, 300, 400], "log10_rate_constant_cm3_per_molecule_and_s": {"ωB97M-V": [-21.2, -18.8, -17.2, -16.1], "PW6B95-D3(BJ)": [-20.5, -18.3, -16.8, -15.7], "PBE0-D3(BJ)": [-20.3, -18.1, -16.7, -15.7], "r²SCAN-D4": [-18.6, -16.7, -15.5, -14.7], "CCSD(T)": [-22.4, -19.8, -18.0, -16.8], "range": [3.8, 3.1, 2.5, 2.1]}, "ωB97M-V_log10_chance_per_collision": [-12.5, -10.2, -8.7, -7.6], "ωB97M-V_limited_at_300_°C_by": "a saddle", "ωB97M-V_tunnelling_factor_at_the_highest_saddle": [1.8, 1.4, 1.3, 1.2]}, "run_times": ["search over shapes, conformers and spins, with the learned potential OrbMol-v2, 3 runs (2 to 5 atoms): 12 to 16 s each on 4 vCPUs (AMD EPYC).", "ωB97X-D3(BJ) relaxations and vibrations, and single points in four functionals, in PySCF (5 atoms): 105 s on 8 vCPUs (AMD EPYC).", "ωB97X-D3(BJ) relaxations and vibrations, and single points in four functionals, in PySCF, 2 runs (1 to 2 atoms): 3 to 10 s each on 4 vCPUs (AMD EPYC).", "ωB97X-D3(BJ) relaxations and vibrations, and single points in four functionals, in PySCF (4 atoms): 123 s on 16 vCPUs (AMD EPYC).", "search for a reaction's path, with the learned potential OrbMol-v2, 2 runs (6 atoms): 122 to 192 s each on 16 vCPUs (AMD EPYC).", "ωB97X-D3(BJ) saddle search and vibrations, and single points in four functionals, in PySCF (6 atoms): 775 s on 8 vCPUs (AMD EPYC).", "ωB97X-D3(BJ) relaxation of a complex, its vibrations, and single points in four functionals, in PySCF, 2 runs (6 atoms): 276 to 363 s each on 8 vCPUs (AMD EPYC).", "CCSD(T) in a triple-zeta basis, and MP2 in that and a quadruple-zeta one, in PySCF (6 atoms): 924 s on 16 vCPUs (AMD EPYC).", "CCSD(T) in a triple-zeta basis, and MP2 in that and a quadruple-zeta one, in PySCF, 2 runs (4 to 5 atoms): 162 to 515 s each on 8 vCPUs (AMD EPYC).", "CCSD(T) in a triple-zeta basis, and MP2 in that and a quadruple-zeta one, in PySCF, 2 runs (1 to 2 atoms): 2 to 4 s each on 4 vCPUs (AMD EPYC)."]}